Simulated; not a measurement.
{"material": "P4₂/mnm MoO₂(100) on P-31m SrSb₂O₆(10-11)", "family": "metals on semiconductors and insulators", "design": {"substrate": "SrSb2O6", "film": "MoO2 P4_2/mnm", "fit": 1}, "method": "One abrupt interface between two stoichiometric slabs in vacuum, at 0 K, with the film strained to the substrate. Indices are on the axes of each space group's standard setting. Each crystal was relaxed beforehand in r²SCAN+rVV10 in VASP. The learned potential PET-MAD ranked its faces and endings, and with D3 chose the arrangement, and but for magnetic metals and some other magnets set the film's thinning and inner displacements and each slab's far face, which DFT holds as they are. r²SCAN+rVV10 in our DFT code (PAW, 480 eV, dipole correction) relaxed up to 6 Å on each side of the interface, and the same atoms of each slab alone, for up to three pairs of endings. The values are those of the pair with the highest work of separation less the cost of its two cuts, which is the potential's less what the bare slabs gain in DFT. Band edges are those of the unstrained bulk crystals in HSE06, plus any spin–orbit shift from r²SCAN in VASP, lined up by the atoms' potentials in each slab's middle, and followed to the interface along any field there.", "check_against_measurements": {"summary": "The barriers were compared with published measurements on 249 pairs, whatever face was measured and with a pair's two barriers related by its measured gap, and were 0.45 eV off for electrons and 0.53 for holes (root mean square), with the largest misses on wide gaps. Their differences between two substrates under one metal beat predicting none, though for electrons only narrowly without the gaps of over 5 eV, but those between two metals on one substrate didn't: they were 0.44 eV off against 0.38, though 70% of those measured at 0.2 eV or more had the right sign. The works were compared with those of 62 pairs, mostly from liquid drops on ceramics or glass and then raised by 28% (the median by which the solid metals' calculated surface energies exceed their liquids' measured surface tensions), and were 0.76 J/m² too high on average, most of all on nitrides, SiC and diamond, and their differences were worse than predicting none (1.04 against 0.54 J/m²). The dipole is unchecked. Where two metals' barriers were calculated to differ by 0.65 eV or more, the measured difference was typically a third of that, so a ranking of metals is the calculation's, and may not hold in real contacts. The 25 electron barriers that were calculated at 0.6 eV or less, with 1.5 eV or more for holes, were 0.5 eV too low on average. About a fifth of the library was added after this comparison: most of its magnets, ordered alloys and semimetals, every crystal of over 24 atoms, and those with Pr, Nd or a noble gas. Eleven electron barriers with those metals, seven of them Cr's, were then 0.77 eV off, or 0.43 without Cr on BN, which was 2.2 eV too low. Three more were stopped unfinished.", "properties": {"electron barrier": {"bar": "missed, with an error in a change of substrate of 0.63 eV, against a bar of 0.40 and 1.31 for predicting no change", "least_change_taken_as_resolved": "0.65 eV"}, "hole barrier": {"bar": "missed, with an error in a change of substrate of 0.80 eV, against a bar of 0.40 and 1.71 for predicting no change", "least_change_taken_as_resolved": "0.8 eV"}}, "failed": {"a barrier's change between two metals on one substrate": "an error of 0.44 eV, against a bar of 0.40 and 0.38 for predicting no change", "work of separation": "an error in a change of 1.04 J/m², against a bar of 0.45 and 0.54 for predicting no change"}}, "known_limit": "Against measurements of liquid metals on crystals with a gap, this method's works of separation did worse than predicting no change. They are those of ideal, clean faces, and can be many times the measured ones, above all on diamond, SiC and nitrides.", "warnings": ["MoO₂ is taken to have no magnetic order, and so has no spin here, whether or not r²SCAN would give it a moment.", "Nothing tests how far the two crystals would react in time, or whether this interface could be grown. Other faces, endings or oxygen contents can give very different values."], "caution": "Some of these results are doubtful; see the notes after them.", "substrate": {"formula": "SrSb2O6", "space_group": "P-31m", "lattice_lengths_A": [5.286, 5.286, 5.347], "face": "(10-11)", "cells_in_the_ending": 1, "outer_planes_before_relaxing": "O₂, SbO at 0.7 Å, SrO at 1.3 Å, Sb at 1.7 Å", "on_the_relaxed_bare_face": "each element's outermost atom lies at a depth of 0.0 Å for O, 0.7 Å for Sb and 1.0 Å for Sr", "hse06_gap_eV": 4.86, "r2scan_rvv10_gap_without_spin_orbit_coupling_eV": 3.7, "spin_orbit_coupling_included": true, "bare_ionisation_energy_eV": 8.78, "bare_electron_affinity_eV": 3.93}, "film": {"formula": "MoO2", "space_group": "P4_2/mnm", "lattice_lengths_A": [4.912, 4.912, 2.706], "face": "(100)", "cells_in_the_ending": 1, "outer_planes_before_relaxing": "O, Mo at 1.1 Å, O at 2.1 Å, O at 2.5 Å", "on_the_relaxed_bare_face": "each element's outermost atom lies at a depth of 0.0 Å for O and 1.3 Å for Mo", "note": "The lattice lengths are the unstrained crystal's, and the bare levels the strained film's.", "bare_work_function_eV": 6.33}, "fit": "6 cells of MoO₂(100) on 2 of SrSb₂O₆(10-11), with [001] along [1-210], in 74.4 Å² and 198 atoms; the film is strained by −2.3% and −4.5% in the plane and +4.0% along its normal", "values": {"electron_barrier_eV": 1.37, "hole_barrier_eV": 3.49, "work_of_separation_J_per_m2": 1.3, "shortest_distance_across_A": 1.79, "interface_dipole_eV": 1.03}, "standard_errors": {}, "definitions": {"electron_barrier_eV": "The substrate's conduction edge less the Fermi level.", "hole_barrier_eV": "The Fermi level less the substrate's valence edge.", "work_of_separation_J_per_m2": "The energy to part the interface into two relaxed slabs, with the film still strained.", "shortest_distance_across_A": "The shortest distance between an atom of the substrate and one of the film.", "interface_dipole_eV": "How far joining raises the film's levels against the substrate's, from where a common vacuum level puts them."}, "search": ["the learned potential PET-MAD, with D3's dispersion, relaxed 32 placings, and has a work of separation of 0.98 J/m² for this one", "SrSb₂O₆ ends, before relaxing and in one cell of its face, in O₂, SbO at 0.7 Å, SrO at 1.3 Å, Sb at 1.7 Å", "MoO₂ ends, before relaxing and in one cell of its face, in O, Mo at 1.1 Å, O at 2.1 Å, O at 2.5 Å"], "other_endings": [], "bonding": "shortest distance across 1.79 Å (Mo–O, the film's atom first); contacts within 1.17 times their covalent radii and 0.7 Å of both atoms' shortest: Mo–O 5.4 per nm² at 1.79–2.10 Å, O–Sb 1.3 per nm² at 1.99 Å, O–Sr 5.4 per nm² at 2.39–2.98 Å", "structure": {"cell_A": [[5.286, 0.0, 0.0], [0.0, 14.079, 0.0], [0.0, 0.0, 48.0]], "symbols": "O O Sb O Sr O Sb O O O O Sb O Sr O Sb O O O O Sb O Sr O Sb O O O O Sb O Sr O Sb O O O O Sb O Sr O Sb O O O O Sb O Sr O Sb O O O O Sb O Sr O Sb O O O O Sb O Sr O Sb O O O O Sb O Sr O Sb O O O O Sb O Sr O Sb O O O O Sb O Sr O Sb O O O O Sb O Sr O Sb O O O Mo O O Mo O O Mo O O Mo O O Mo O O Mo O O Mo O O Mo O O Mo O O Mo O O Mo O O Mo O O Mo O O Mo O O Mo O O Mo O O Mo O O Mo O O Mo O O Mo O O Mo O O Mo O O Mo O O Mo O O Mo O O Mo O O Mo O O Mo O O Mo O O Mo O", "substrate_atoms": 108, "positions_from_the_learned_potential_A": [[3.73, 3.11, 7.3], [4.78, 0.35, 7.33], [5.24, 2.03, 7.99], [0.98, 3.77, 8.02], [0.15, 6.21, 8.35], [1.72, 1.43, 8.72], [2.66, 3.19, 8.95], [3.3, 5.04, 9.39], [4.27, 2.21, 9.68], [0.99, 6.16, 10.71], [1.96, 3.38, 10.82], [2.64, 5.19, 11.27], [3.63, 6.9, 11.59], [0.02, 2.18, 11.92], [4.29, 4.48, 12.16], [0.0, 6.19, 12.45], [3.29, 0.98, 12.89], [1.65, 5.22, 13.02], [1.0, 2.1, 14.2], [4.64, 6.34, 14.33], [2.64, 1.13, 14.77], [3.64, 2.84, 15.05], [2.64, 5.15, 15.35], [4.29, 0.42, 15.64], [0.0, 2.12, 15.93], [0.65, 3.96, 16.36], [1.65, 1.15, 16.49], [3.64, 5.08, 17.68], [4.64, 2.28, 17.81], [5.29, 4.11, 18.24], [1.0, 5.81, 18.53], [2.64, 1.09, 18.82], [1.65, 3.4, 19.12], [2.64, 5.1, 19.4], [3.29, 6.93, 19.84], [4.29, 4.13, 19.97], [3.64, 1.02, 21.15], [1.99, 5.25, 21.28], [5.29, 0.05, 21.72], [0.99, 1.76, 22.06], [0.01, 4.07, 22.3], [4.26, 6.39, 22.66], [2.65, 1.05, 22.91], [3.26, 2.9, 23.33], [4.3, 0.08, 23.48], [1.15, 4.17, 24.74], [1.98, 1.21, 24.84], [2.72, 3.02, 25.25], [3.76, 4.73, 25.47], [0.0, 13.93, 25.93], [4.46, 2.28, 25.86], [0.05, 3.96, 26.39], [4.46, 3.92, 28.12], [1.77, 3.26, 27.09], [1.09, 10.15, 7.3], [2.14, 7.38, 7.33], [2.6, 9.07, 7.99], [3.63, 10.81, 8.02], [2.79, 13.25, 8.35], [4.36, 8.47, 8.72], [0.02, 10.23, 8.95], [0.66, 12.08, 9.39], [1.63, 9.25, 9.68], [3.63, 13.19, 10.71], [4.6, 10.42, 10.82], [0.0, 12.23, 11.27], [0.99, 13.94, 11.59], [2.66, 9.22, 11.92], [1.65, 11.52, 12.16], [2.64, 13.23, 12.45], [0.65, 8.02, 12.89], [4.29, 12.25, 13.02], [3.64, 9.14, 14.2], [1.99, 13.38, 14.33], [5.29, 8.17, 14.77], [1.0, 9.87, 15.05], [-0.0, 12.19, 15.35], [1.65, 7.46, 15.64], [2.64, 9.16, 15.93], [3.29, 11.0, 16.36], [4.29, 8.19, 16.49], [1.0, 12.12, 17.68], [1.99, 9.31, 17.81], [2.64, 11.15, 18.24], [3.64, 12.85, 18.53], [-0.0, 8.12, 18.82], [4.29, 10.44, 19.12], [0.0, 12.14, 19.4], [0.65, 13.97, 19.84], [1.65, 11.17, 19.97], [1.0, 8.06, 21.15], [4.64, 12.29, 21.28], [2.64, 7.09, 21.72], [3.61, 8.81, 22.04], [2.69, 11.15, 22.34], [1.64, 13.42, 22.63], [5.28, 8.11, 22.84], [0.7, 9.93, 23.27], [1.6, 7.07, 23.41], [3.9, 11.2, 24.79], [4.72, 8.25, 24.73], [0.2, 10.05, 25.2], [1.3, 11.68, 25.52], [2.79, 6.97, 25.46], [1.87, 9.2, 25.88], [2.86, 10.81, 26.46], [3.09, 12.48, 27.59], [4.56, 9.88, 26.92], [3.03, 2.55, 40.7], [1.71, 2.31, 39.35], [3.03, 5.81, 38.5], [1.71, 3.55, 37.97], [3.03, 4.64, 36.84], [1.71, 5.74, 35.82], [3.04, 3.38, 35.41], [1.71, 2.31, 34.31], [3.03, 5.91, 33.23], [1.74, 3.52, 32.85], [2.95, 4.58, 31.75], [1.75, 5.72, 30.6], [3.0, 3.31, 30.2], [1.65, 2.13, 29.27], [3.1, 6.8, 27.85], [3.03, 7.24, 40.7], [1.71, 7.0, 39.35], [3.03, 10.51, 38.5], [1.71, 8.24, 37.97], [3.03, 9.33, 36.84], [1.71, 10.43, 35.82], [3.04, 8.08, 35.41], [1.71, 7.0, 34.31], [3.02, 10.6, 33.27], [1.7, 8.24, 32.82], [2.91, 9.41, 31.78], [1.68, 10.61, 30.74], [3.07, 8.16, 30.2], [1.82, 6.98, 29.27], [2.59, 10.28, 28.41], [3.03, 11.94, 40.7], [1.71, 11.7, 39.35], [3.03, 1.12, 38.5], [1.71, 12.93, 37.97], [3.03, 14.02, 36.84], [1.71, 1.05, 35.82], [3.04, 12.77, 35.41], [1.71, 11.7, 34.31], [3.05, 1.21, 33.29], [1.71, 12.98, 32.78], [3.14, 0.01, 31.82], [1.68, 0.99, 30.77], [3.05, 12.85, 30.23], [1.73, 11.84, 29.23], [3.11, 1.33, 28.33], [0.39, 2.55, 40.7], [4.35, 2.31, 39.35], [0.39, 5.81, 38.5], [4.36, 3.55, 37.97], [0.39, 4.64, 36.84], [4.36, 5.74, 35.82], [0.39, 3.38, 35.41], [4.36, 2.31, 34.31], [0.4, 5.91, 33.26], [4.37, 3.58, 32.77], [0.52, 4.62, 31.78], [4.37, 5.66, 30.68], [0.5, 3.35, 30.34], [4.52, 2.33, 29.16], [0.44, 6.53, 27.96], [0.39, 7.24, 40.7], [4.35, 7.0, 39.35], [0.39, 10.51, 38.5], [4.36, 8.24, 37.97], [0.39, 9.33, 36.84], [4.36, 10.43, 35.82], [0.39, 8.08, 35.41], [4.36, 7.0, 34.31], [0.41, 10.6, 33.26], [4.35, 8.31, 32.74], [0.49, 9.4, 31.76], [4.34, 10.42, 30.68], [0.43, 8.11, 30.13], [4.35, 6.93, 29.32], [0.36, 12.14, 27.95], [0.39, 11.94, 40.7], [4.35, 11.7, 39.35], [0.39, 1.12, 38.5], [4.36, 12.93, 37.97], [0.39, 14.02, 36.84], [4.36, 1.05, 35.82], [0.39, 12.77, 35.41], [4.36, 11.7, 34.31], [0.37, 1.2, 33.29], [4.33, 12.92, 32.86], [0.26, 14.03, 31.8], [4.37, 1.14, 30.76], [0.29, 12.78, 30.27], [4.24, 11.68, 29.2], [0.41, 1.12, 28.17]], "relaxed_positions_A": [[3.73, 3.11, 7.3], [4.78, 0.35, 7.33], [5.24, 2.03, 7.99], [0.98, 3.77, 8.02], [0.15, 6.21, 8.35], [1.72, 1.43, 8.72], [2.66, 3.19, 8.95], [3.3, 5.04, 9.39], [4.27, 2.21, 9.68], [0.99, 6.16, 10.71], [1.96, 3.38, 10.82], [2.64, 5.19, 11.27], [3.63, 6.9, 11.59], [0.02, 2.18, 11.92], [4.29, 4.48, 12.16], [0.0, 6.19, 12.45], [3.29, 0.98, 12.89], [1.65, 5.22, 13.02], [1.0, 2.1, 14.2], [4.64, 6.34, 14.33], [2.64, 1.13, 14.77], [3.64, 2.84, 15.05], [2.64, 5.15, 15.35], [4.29, 0.42, 15.64], [0.0, 2.12, 15.93], [0.65, 3.96, 16.36], [1.65, 1.15, 16.49], [3.64, 5.08, 17.68], [4.64, 2.28, 17.81], [5.29, 4.11, 18.24], [1.0, 5.81, 18.53], [2.64, 1.09, 18.82], [1.65, 3.4, 19.12], [2.64, 5.1, 19.4], [3.29, 6.93, 19.84], [4.29, 4.13, 19.97], [3.64, 1.02, 21.15], [1.99, 5.25, 21.28], [5.29, 0.05, 21.72], [1.01, 1.73, 22.05], [0.01, 4.05, 22.29], [4.28, 6.4, 22.6], [2.66, 1.02, 22.91], [3.36, 2.81, 23.29], [4.31, 0.04, 23.46], [1.13, 3.86, 24.51], [2.15, 1.18, 24.9], [2.78, 3.07, 25.18], [3.61, 4.85, 25.18], [0.0, 14.24, 25.89], [4.53, 2.59, 25.92], [0.08, 4.52, 26.13], [4.45, 4.2, 27.99], [1.87, 3.43, 27.1], [1.09, 10.15, 7.3], [2.14, 7.38, 7.33], [2.6, 9.07, 7.99], [3.63, 10.81, 8.02], [2.79, 13.25, 8.35], [4.36, 8.47, 8.72], [0.02, 10.23, 8.95], [0.66, 12.08, 9.39], [1.63, 9.25, 9.68], [3.63, 13.19, 10.71], [4.6, 10.42, 10.82], [0.0, 12.23, 11.27], [0.99, 13.94, 11.59], [2.66, 9.22, 11.92], [1.65, 11.52, 12.16], [2.64, 13.23, 12.45], [0.65, 8.02, 12.89], [4.29, 12.25, 13.02], [3.64, 9.14, 14.2], [1.99, 13.38, 14.33], [5.29, 8.17, 14.77], [1.0, 9.87, 15.05], [0.0, 12.19, 15.35], [1.65, 7.46, 15.64], [2.64, 9.16, 15.93], [3.29, 11.0, 16.36], [4.29, 8.19, 16.49], [1.0, 12.12, 17.68], [1.99, 9.31, 17.81], [2.64, 11.15, 18.24], [3.64, 12.85, 18.53], [0.0, 8.12, 18.82], [4.29, 10.44, 19.12], [0.0, 12.14, 19.4], [0.65, 13.97, 19.84], [1.65, 11.17, 19.97], [1.0, 8.06, 21.15], [4.64, 12.29, 21.28], [2.64, 7.09, 21.72], [3.61, 8.81, 22.01], [2.67, 11.14, 22.36], [1.65, 13.41, 22.62], [5.27, 8.12, 22.85], [0.62, 9.95, 23.28], [1.59, 7.09, 23.4], [3.77, 11.16, 24.76], [4.65, 8.27, 24.74], [0.09, 10.08, 25.21], [1.19, 11.72, 25.49], [2.61, 7.01, 25.56], [1.78, 9.25, 25.83], [2.73, 10.87, 26.44], [3.24, 12.55, 27.53], [4.44, 10.02, 26.98], [3.26, 2.98, 40.55], [1.94, 2.74, 39.2], [3.26, 6.24, 38.35], [1.95, 3.97, 37.81], [3.27, 5.06, 36.68], [1.95, 6.17, 35.66], [3.27, 3.81, 35.25], [1.95, 2.74, 34.16], [3.26, 6.34, 33.07], [1.96, 3.94, 32.7], [3.18, 5.0, 31.58], [1.96, 6.16, 30.46], [3.18, 3.7, 30.1], [1.89, 2.66, 28.91], [3.34, 7.14, 27.83], [3.26, 7.67, 40.55], [1.94, 7.43, 39.2], [3.26, 10.93, 38.35], [1.95, 8.66, 37.81], [3.27, 9.76, 36.68], [1.95, 10.86, 35.66], [3.27, 8.5, 35.25], [1.95, 7.43, 34.16], [3.25, 11.03, 33.13], [1.95, 8.67, 32.67], [3.15, 9.85, 31.62], [1.94, 11.09, 30.67], [3.3, 8.62, 30.01], [1.97, 7.46, 29.17], [2.0, 10.47, 28.25], [3.26, 12.36, 40.55], [1.94, 12.12, 39.2], [3.26, 1.55, 38.35], [1.95, 13.36, 37.81], [3.27, 14.45, 36.68], [1.95, 1.47, 35.66], [3.27, 13.2, 35.25], [1.95, 12.12, 34.16], [3.29, 1.63, 33.16], [1.94, 13.41, 32.63], [3.36, 0.45, 31.64], [1.92, 1.43, 30.65], [3.3, 13.27, 30.05], [1.91, 12.24, 29.07], [3.3, 1.53, 28.31], [0.62, 2.98, 40.55], [4.59, 2.74, 39.2], [0.62, 6.24, 38.35], [4.59, 3.97, 37.81], [0.62, 5.06, 36.68], [4.59, 6.17, 35.66], [0.62, 3.81, 35.25], [4.59, 2.74, 34.16], [0.63, 6.34, 33.08], [4.6, 4.0, 32.62], [0.75, 5.02, 31.61], [4.61, 6.08, 30.52], [0.71, 3.79, 30.09], [4.67, 2.73, 28.99], [0.65, 7.2, 27.8], [0.62, 7.67, 40.55], [4.59, 7.43, 39.2], [0.62, 10.93, 38.35], [4.59, 8.66, 37.81], [0.62, 9.76, 36.68], [4.59, 10.86, 35.66], [0.62, 8.5, 35.25], [4.59, 7.43, 34.16], [0.64, 11.03, 33.13], [4.59, 8.74, 32.58], [0.74, 9.84, 31.63], [4.6, 10.83, 30.51], [0.66, 8.63, 30.0], [4.64, 7.41, 29.23], [0.54, 12.68, 27.79], [0.62, 12.36, 40.55], [4.59, 12.12, 39.2], [0.62, 1.55, 38.35], [4.59, 13.36, 37.81], [0.62, 14.45, 36.68], [4.59, 1.47, 35.66], [0.62, 13.2, 35.25], [4.59, 12.12, 34.16], [0.6, 1.62, 33.16], [4.57, 13.35, 32.71], [0.5, 14.51, 31.64], [4.58, 1.64, 30.66], [0.54, 13.21, 30.15], [4.56, 12.14, 29.11], [0.59, 1.39, 28.25]], "largest_force_eV_per_A": 0.126}, "notes_on_the_results": {"warnings": ["The joined cell has rearranged, moving an atom of O in SrSb₂O₆ by 2.5 Å and an atom of O in MoO₂ by 1.6 Å, and another search could end elsewhere.", "The crystals have begun to react or mix, and the values include that. These atoms have lost at least half of their shortest bonds to their own crystal, and are bonded to the other: 1 O of MoO₂ (from Mo to Sb)."]}, "run_times": ["structure search with the learned potential PET-MAD and D3 (198 atoms): 901 s on 16 vCPUs (AMD EPYC).", "r²SCAN+rVV10 potentials and edges of a bulk crystal in our DFT code (9 atoms): 5 s on 16 vCPUs (AMD EPYC).", "HSE06 band edges of a bulk crystal in our DFT code (9 atoms): 9 s on 16 vCPUs (AMD EPYC).", "r²SCAN+rVV10 relaxation of a slab in our DFT code, 4 runs (90 to 198 atoms): 173 to 3,725 s each on 16 vCPUs (Intel Xeon).", "r²SCAN+rVV10 single point of a slab in our DFT code, 3 runs (90 to 198 atoms): 59 to 353 s each on 16 vCPUs (Intel Xeon)."]}